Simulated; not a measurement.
{"formula": "BaMnGeS4", "space_group": "Fdd2", "property": "Bader charges", "method": {"name": "r²SCAN+rVV10, with Bader's analysis of the density", "program": "our DFT code", "known_error": "In our tests on over 100 crystals, our DFT code's and VASP's mean charges of an element differed by 0.01 e in the median, and by about 0.3 e at most, in perchlorates, where our DFT code's match a calculation with all the electrons."}, "notes": ["A Bader charge is not an oxidation state: in a salt it's usually smaller, and in an alloy it also counts how the atoms share the space.", "Our own script averages the atoms' charges, and gives any maximum of the density on a bond between two like atoms of a non-metal or metalloid to those atoms.", "The remaining notes are on the crystal's structure and ground state.", "Without a U, the gap in r²SCAN+rVV10 of a compound with moments on an open d shell can be several times too narrow.", "r²SCAN+rVV10 can choose the wrong magnetic order, or give one to a crystal that really has none."], "structure": {"cell": {"a": 21.155, "b": 21.721, "c": 12.515}, "sites": [["Ba", "8a", 0, 0, 0], ["Ba", "8a", 0, 0, 0.4917], ["Ba", "16b", 0.0029, 0.2487, 0.9958], ["Mn", "16b", 0.0757, 0.3743, 0.2852], ["Mn", "16b", 0.1112, 0.3764, 0.7528], ["Ge", "16b", 0.0684, 0.1252, 0.2069], ["Ge", "16b", 0.1114, 0.1252, 0.7479], ["S", "16b", 0.0264, 0.3749, 0.6293], ["S", "16b", 0.0309, 0.1239, 0.8602], ["S", "16b", 0.049, 0.1265, 0.38], ["S", "16b", 0.0521, 0.3753, 0.0999], ["S", "16b", 0.1181, 0.0459, 0.6355], ["S", "16b", 0.1174, 0.2056, 0.6379], ["S", "16b", 0.1199, 0.0446, 0.1399], ["S", "16b", 0.1204, 0.2047, 0.1376]], "relaxed_in": "r²SCAN+rVV10", "starting_structure": "a guess, made by putting other elements into another crystal's structure, and relaxing or resizing it with learned potentials"}, "values": {"mean_charges_e": {"Ba": 1.54, "Mn": 1.22, "Ge": 1.43, "S": -1.05}, "mean_basin_volumes_Å3": {"Ba": 26.7, "Mn": 14.4, "Ge": 12.8, "S": 31.0}}, "ground_state": {"method": "r²SCAN+rVV10", "program": "our DFT code", "energy_above_hull_meV_per_atom": 0, "magnetic_order": "antiferromagnetic"}, "run_times": {"this_property": ["Our DFT code, r²SCAN+rVV10 single point with Bader charges (56 atoms, 3×3×3 k-mesh, spin-polarised): 3.2 min on 16 vCPUs (AMD EPYC)."]}}